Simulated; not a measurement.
{"formula": "Ti2Pd3Zn", "space_group": "P4mm", "property": "Bader charges", "method": {"name": "r²SCAN, with Bader's analysis of the density", "program": "our DFT code", "known_error": "In our tests on over 100 crystals, our DFT code's and VASP's mean charges of an element differed by 0.01 e in the median, and by about 0.3 e at most, in perchlorates, where our DFT code's match a calculation with all the electrons."}, "notes": ["Sites are numbered by element in the order of the structure's list, and are given only where an element's atoms differ by 0.05 e or more.", "A Bader charge is not an oxidation state: in a salt it's usually smaller, and in an alloy it also counts how the atoms share the space.", "Our own script averages the atoms' charges, and gives any maximum of the density on a bond between two like atoms of a non-metal or metalloid to those atoms.", "Electrons between the atoms, as in an electride, count as an atom's unless the density has a maximum there."], "values": {"mean_charges_e": {"Ti": 1.51, "Pd": -0.96, "Zn": -0.14}, "charges_of_unlike_sites_e": {"Ti1": 1.47, "Ti2": 1.54, "Pd1": -0.9, "Pd2": -0.99, "Pd3": -0.98}, "mean_basin_volumes_Å3": {"Ti": 9.9, "Pd": 18.8, "Zn": 14.2}}, "structure": {"cell": {"a": 3.289, "c": 8.36}, "sites": [["Ti", "1a", 0, 0, 0], ["Ti", "1b", 0.5, 0.5, 0.4851], ["Pd", "1a", 0, 0, 0.3344], ["Pd", "1a", 0, 0, 0.6689], ["Pd", "1b", 0.5, 0.5, 0.1406], ["Zn", "1b", 0.5, 0.5, 0.8198]], "relaxed_in": "r²SCAN", "starting_structure": "a guess, made by putting other elements into another crystal's structure, and relaxing or resizing it with learned potentials"}, "ground_state": {"method": "r²SCAN", "program": "our DFT code", "energy_above_hull_meV_per_atom": 0, "magnetic_order": "none"}, "run_times": {"this_property": ["Our DFT code, r²SCAN single point with Bader charges (6 atoms, 968 k-points): 25 s on 4 vCPUs (AMD EPYC)."]}}